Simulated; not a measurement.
{"property": "how strain changes a point defect's energies", "host": "polar orthorhombic HfO2", "formula": "HfO2", "defect": "La on a site of Hf paired with N on a site of O", "symbol": "La_Hf–N_O", "method": "Plane-wave PAW DFT in our DFT code, in a supercell of 144 sites with one k-point away from Γ, Gaussian smearing of 0.01 eV and no symmetry, at 0 K and without vibrations, dispersion or spin–orbit coupling. Each charge starts from its own lowest site, structure and spin, which a search of many sites, rebonded shapes and random moves had found in r²SCAN and HSE06, without strain and with an older build. HSE06 relaxed the atoms to 0.005 eV/Å without strain, and to 0.01 at each strain of the series. DD-r²SCAN and r²SCAN each moved the atoms again, without strain. Each method has its own lattice and elastic constants, and its cutoff's middle is 510 eV in HSE06, 570 eV in DD-r²SCAN and 570 eV in r²SCAN. DD-r²SCAN is a dielectric-dependent global hybrid on r²SCAN, whose 21.2% of exact exchange is the inverse of r²SCAN's optical permittivity. Each relaxed cell was searched for lower electronic states, with an open shell's net spin held. A strained one starts from the unstrained structure and magnetic order, so another form may come lower under strain. Dipoles come from the stress less the perfect supercell's, averaged over the defect's own symmetry. Charged formation energies have Kumagai and Oba's correction, with r²SCAN's static permittivity and its slope in the strain. Their dipoles take the band edge's own slope, in place of the program's estimated offset.", "known_error": "Against measurements, and as a share of their mean size, HSE06 missed the volumes of 12 dopants in Si, Ge, GaAs and diamond by 20% on average, the pressure shifts of 16 levels in Si, Ge, GaAs and InP by 19%, and the traceless dipoles of 6 defects in Si and diamond by 26%, with every clear sign right. Most of those levels' shifts are largely the band's own. No other host was checked, and so no oxide or nitride.", "definitions": "Strain and stress are positive in tension. The conventional cell's a lies along x and its b in the plane of x and y, and tensors are listed as xx, yy, zz, yz, xz and xy. The elastic dipole is minus the formation energy's slope in the strain, with the atoms' chemical potentials fixed. The relaxation volume is that energy's slope in the pressure, where 1 Å³ is 6.24 meV/GPa. It's the crystal's change of volume at a fixed number of sites. An atom's listed neighbours are only its nearest, and may leave out bonds that are over about a tenth longer. A charged defect's values depend on where its electrons go, and have the Fermi level tied to the valence band's top unless they name the conduction band. Where a strain splits either edge, dipoles and slopes take its mean, while the series takes the highest valence state and the lowest conduction one. Under biaxial strain the crystal is a film on the named plane with a free face, and under uniaxial stress a bar along the named direction with free sides, both by linear elasticity. The values hold only for the printed form and its copies under the host's symmetry. Any form on an unlike site or along an unlike bond wasn't strained, though it can lie close in energy and have slopes of the other sign.", "notes": ["By the search it can also take the charge -2 and +4, at which it wasn't strained.", "All the methods share a supercell and k-point that needn't have the host's symmetry. Where an unpaired electron has nearly equal orbitals to choose from, that can pick one or turn the dipole."], "host_crystal": {"space_group": "Pca2_1", "a_b_c_Å": {"HSE06": [5.245, 5.034, 5.061], "DD-r²SCAN": [5.226, 5.017, 5.043], "r²SCAN": [5.246, 5.03, 5.059]}, "volume_per_atom_Å3": {"HSE06": 11.14, "DD-r²SCAN": 11.02, "r²SCAN": 11.12}, "bulk_modulus_GPa": {"HSE06": 222, "DD-r²SCAN": 235, "r²SCAN": 223}, "elastic_constants_in_HSE06_GPa": {"C11": 384, "C12": 146, "C13": 108, "C22": 425, "C23": 134, "C33": 416, "C44": 100, "C55": 93, "C66": 137}, "band_gap_eV": {"HSE06": 6.09, "DD-r²SCAN": 6.9, "r²SCAN": 4.94}, "gap_under_pressure_meV_per_GPa": {"HSE06": 8.8, "DD-r²SCAN": 11.3, "r²SCAN": 11.1}, "dipole_to_add_per_unit_charge_for_the_conduction_band_in_HSE06_eV": [-0.1, 2.9, 3.4, 0.0, 0.0, 0.0]}, "states": [{"charge": 2, "net_spin_μB": 0, "structure_in_HSE06": {"point_group_within_0.1_Å": "1", "in_words": "One N lies between the sites, with 2 O at 1.43 to 1.44 Å and 1 Hf at 2.17 Å. One La has 6 O at 2.23 to 2.49 Å, 1 N at 2.43 Å and 1 O at 2.73 Å, and lies 0.24 Å from a site of Hf, which in the perfect crystal has 7 neighbours at a mean 2.15 Å. A site of O, which in the perfect crystal has 3 neighbours at a mean 2.10 Å, is empty, with 1 La at 1.89 Å and 2 Hf at 2.33 to 2.38 Å from its middle. The host's other largest moves are O by 0.45 Å.", "nearest_atoms_Å": ["La -0.02 -1.23 0.58", "N 0.70 0.87 -0.39", "O 1.18 2.20 -0.64", "O 1.86 0.03 -0.45", "Hf -0.18 1.35 -2.31", "O -1.34 -2.48 1.87", "Hf -2.60 1.44 0.57", "O 0.83 -0.27 2.54", "O -1.51 -2.45 -0.84", "O 1.42 -2.72 1.83", "O 1.31 -2.70 -0.83", "O -1.75 0.23 2.11"]}, "Bader_charges_and_volumes_in_HSE06": "N -0.29 e and 9.3 Å³; La +2.18 e and 16.6 Å³; the perfect host's Hf +2.78 e and 9.7 Å³; the perfect host's O -1.39 e and 11.9 Å³", "elastic_dipole_eV": {"HSE06": [21.7, 15.2, 27.4, 1.2, 2.6, 2.4], "DD-r²SCAN": [22.3, 15.9, 28.1, 1.4, 2.5, 2.6], "r²SCAN": [21.7, 16.1, 27.5, 1.2, 2.2, 2.5]}, "relaxation_volume_Å3": {"HSE06": 15.8, "DD-r²SCAN": 15.3, "r²SCAN": 15.9}, "relaxation_volume_with_the_Fermi_level_at_the_conduction_band_Å3": {"HSE06": 18.6, "DD-r²SCAN": 19.0, "r²SCAN": 19.4}, "slopes_of_the_formation_energy": {"meV_per_%_of_biaxial_strain": {"(0 0 1)": {"HSE06": -209, "DD-r²SCAN": -214, "r²SCAN": -213}}, "meV_per_%_of_strain_under_uniaxial_stress": {"[1 0 0]": {"HSE06": -128, "DD-r²SCAN": -125, "r²SCAN": -120}}}}, {"charge": 1, "net_spin_μB": 1, "structure_in_HSE06": {"point_group_within_0.04_Å": "1", "in_words": "One N has 1 O at 1.37 Å and 2 Hf at 2.17 Å, and lies 0.94 Å from a site of O, which in the perfect crystal has 3 neighbours at a mean 2.10 Å. One La has 6 O at 2.31 to 2.48 Å, 1 N at 2.71 Å and 1 O at 2.87 Å, and lies 0.26 Å from a site of Hf, which in the perfect crystal has 7 neighbours at a mean 2.15 Å. The host's other largest moves are Hf by 0.61 Å and O by 0.37 Å. The largest moments, in μB, are 0.64 on N and 0.17 on O.", "nearest_atoms_Å": ["La 0.56 -1.16 0.42", "N -0.56 1.15 -0.44", "O -0.77 2.45 -0.83", "Hf -2.35 1.10 0.80", "Hf 0.48 1.37 -2.33", "O -0.80 -2.46 1.76", "O 2.53 -0.26 -0.40", "O 1.32 -0.29 2.47", "O -0.97 -2.46 -0.93", "O 1.83 -2.79 -0.89", "O 1.94 -2.73 1.75", "O -1.24 0.17 2.22", "O -3.79 -0.16 2.02"]}, "Bader_charges_and_volumes_in_HSE06": "N -0.56 e and 10.8 Å³; La +2.20 e and 16.8 Å³", "elastic_dipole_eV": {"HSE06": [21.4, 18.6, 25.5, 2.2, -0.6, 1.8], "DD-r²SCAN": [22.4, 19.2, 26.0, 2.3, -0.9, 1.7], "r²SCAN": [21.5, 18.6, 25.1, 2.3, -0.7, 1.8]}, "relaxation_volume_Å3": {"HSE06": 15.9, "DD-r²SCAN": 15.5, "r²SCAN": 15.8}, "relaxation_volume_with_the_Fermi_level_at_the_conduction_band_Å3": {"HSE06": 17.3, "DD-r²SCAN": 17.3, "r²SCAN": 17.5}, "slopes_of_the_formation_energy": {"meV_per_%_of_biaxial_strain": {"(0 0 1)": {"HSE06": -252, "DD-r²SCAN": -259, "r²SCAN": -251}}, "meV_per_%_of_strain_under_uniaxial_stress": {"[1 0 0]": {"HSE06": -118, "DD-r²SCAN": -119, "r²SCAN": -115}}}}, {"charge": 0, "net_spin_μB": 0, "structure_in_HSE06": {"point_group_within_0.1_Å": "1", "in_words": "One N has 1 O at 1.50 Å and 2 Hf at 2.11 to 2.13 Å, and lies 0.67 Å from a site of O, which in the perfect crystal has 4 neighbours at a mean 2.18 Å. One La has 6 O at 2.25 to 2.44 Å, 1 N at 2.50 Å and 1 O at 2.79 Å, and lies 0.22 Å from a site of Hf, which in the perfect crystal has 7 neighbours at a mean 2.15 Å. The host's other largest moves are O by 0.41 Å, O by 0.34 Å and Hf by 0.32 Å.", "nearest_atoms_Å": ["N -0.71 -0.80 0.65", "La 0.70 0.81 -0.64", "O -1.23 -2.13 1.10", "Hf 0.76 -1.63 1.92", "Hf -1.90 -1.56 -0.95", "O -0.07 2.68 -1.63", "O 1.47 1.82 1.34", "O -0.85 -0.28 -2.15", "O 2.65 1.88 -1.58", "O 2.22 -0.61 0.62", "O 1.99 -0.66 -2.10", "O -1.10 2.30 0.88"]}, "Bader_charges_and_volumes_in_HSE06": "N -1.03 e and 10.7 Å³; La +2.19 e and 16.2 Å³", "elastic_dipole_eV": {"HSE06": [18.3, 15.5, 25.1, 0.3, 6.6, -0.8], "DD-r²SCAN": [19.8, 16.3, 26.1, 0.6, 7.1, -1.1], "r²SCAN": [18.8, 15.7, 25.1, 0.5, 6.7, -1.1]}, "relaxation_volume_Å3": {"HSE06": 14.3, "DD-r²SCAN": 14.3, "r²SCAN": 14.5}, "slopes_of_the_formation_energy": {"meV_per_%_of_biaxial_strain": {"(0 0 1)": {"HSE06": -191, "DD-r²SCAN": -204, "r²SCAN": -195}}, "meV_per_%_of_strain_under_uniaxial_stress": {"[1 0 0]": {"HSE06": -96, "DD-r²SCAN": -102, "r²SCAN": -97}}}}], "levels": [{"transition": "(+2/+1)", "above_the_valence_band_eV": {"HSE06": 1.83, "DD-r²SCAN": 2.01, "r²SCAN": 0.87}, "growth_of_its_distance_from_the_valence_band_meV_per_GPa": {"HSE06": 1, "DD-r²SCAN": 1, "r²SCAN": -1}, "growth_of_its_distance_from_the_conduction_band_meV_per_GPa": {"HSE06": 8, "DD-r²SCAN": 10, "r²SCAN": 12}}, {"transition": "(+1/0)", "notes": ["These charges' lowest forms are different centres, on unlike sites, along unlike axes or with their parts exchanged. So this level and its shifts hold only if the defect can move from one to the other."], "above_the_valence_band_eV": {"HSE06": 1.92, "DD-r²SCAN": 2.37, "r²SCAN": 1.16}, "growth_of_its_distance_from_the_valence_band_meV_per_GPa": {"HSE06": -10, "DD-r²SCAN": -7, "r²SCAN": -8}, "growth_of_its_distance_from_the_conduction_band_meV_per_GPa": {"HSE06": 19, "DD-r²SCAN": 19, "r²SCAN": 19}}], "agreement_of_the_methods": "Each of the defect's volumes and slopes has 3 methods. Of the 14 that aren't close to zero, they agree on every sign, and their range is a median 3% of the largest size. They agree on the order of the charges' volumes. With r²SCAN in VASP at 600 eV, on the same lattice, elastic constants and k-points, the relaxation volume of the charge 0 is 14.9 Å³ against 14.5, which differs by 4% of the host's volume per atom. Its dipole's components change by up to 0.6 eV and its principal values by 0.6, of at most 29.4.", "series_in_HSE06": {"hydrostatic_pressure": {"volume_change_%": [-1.5, 0.0, 1.5], "pressure_GPa": [3.48, 0.0, -3.15], "band_gap_eV": [6.121, 6.085, 6.062], "charge_+2": {"change_in_formation_energy_meV": [324, 0, -329], "the_same_at_the_conduction_band_meV": [395, 0, -376], "mean_distance_from_N_to_its_2_nearest_O_Å": [1.434, 1.436, 1.439], "mean_distance_from_La_to_its_6_nearest_O_Å": [2.373, 2.384, 2.395]}, "charge_+1": {"change_in_formation_energy_meV": [328, 0, -327], "the_same_at_the_conduction_band_meV": [364, 0, -351], "mean_distance_from_N_to_its_1_nearest_O_Å": [1.369, 1.37, 1.371], "mean_distance_from_La_to_its_6_nearest_O_Å": [2.379, 2.387, 2.395]}, "charge_0": {"change_in_formation_energy_meV": [301, 0, -292], "mean_distance_from_N_to_its_1_nearest_O_Å": [1.502, 1.504, 1.506], "mean_distance_from_La_to_its_6_nearest_O_Å": [2.373, 2.385, 2.397]}, "(+2/+1)_above_the_valence_band_eV": [1.83, 1.825, 1.827], "(+1/0)_between_different_centres_above_the_valence_band_eV": [1.89, 1.917, 1.952]}, "biaxial_strain_on_(0 0 1)": {"strain_%": [-2.0, -1.0, 0.0, 1.0, 2.0], "stress_GPa": [-10.51, -5.04, 0.0, 4.52, 8.34], "volume_change_per_unit_strain": 1.42, "band_gap_eV": [6.093, 6.098, 6.085, 6.081, 6.102], "rise_of_the_valence_top_beyond_its_mean_slope_meV": [17, -2, 0, -3, -18], "charge_+2": {"change_in_formation_energy_meV": [444, 204, 0, -213, -439], "the_same_at_the_conduction_band_meV": [459, 229, 0, -222, -406], "mean_distance_from_N_to_its_2_nearest_O_Å": [1.429, 1.433, 1.436, 1.44, 1.443], "mean_distance_from_La_to_its_6_nearest_O_Å": [2.364, 2.374, 2.384, 2.394, 2.406]}, "charge_+1": {"change_in_formation_energy_meV": [514, 249, 0, -249, -491], "the_same_at_the_conduction_band_meV": [521, 261, 0, -253, -474], "mean_distance_from_N_to_its_1_nearest_O_Å": [1.367, 1.369, 1.37, 1.371, 1.37], "mean_distance_from_La_to_its_6_nearest_O_Å": [2.371, 2.379, 2.387, 2.396, 2.405]}, "charge_0": {"change_in_formation_energy_meV": [373, 190, 0, -190, -367], "mean_distance_from_N_to_its_1_nearest_O_Å": [1.494, 1.5, 1.504, 1.506, 1.505], "mean_distance_from_La_to_its_6_nearest_O_Å": [2.367, 2.375, 2.385, 2.395, 2.407]}, "(+2/+1)_above_the_valence_band_eV": [1.895, 1.87, 1.825, 1.789, 1.774], "(+1/0)_between_different_centres_above_the_valence_band_eV": [1.776, 1.858, 1.917, 1.976, 2.041], "notes": ["At -2% and -1%, the two levels of the charge +1 are in reverse order, so these forms give it no stable range there, though another of its centres might."]}, "uniaxial_stress_along_[1 0 0]": {"strain_%": [-1.0, 0.0, 1.0], "stress_GPa": [-3.36, 0.0, 3.11], "volume_change_per_unit_strain": 0.54, "band_gap_eV": [6.071, 6.085, 6.102], "charge_+2": {"change_in_formation_energy_meV": [125, 0, -127], "the_same_at_the_conduction_band_meV": [96, 0, -94], "mean_distance_from_N_to_its_2_nearest_O_Å": [1.437, 1.436, 1.436], "mean_distance_from_La_to_its_6_nearest_O_Å": [2.381, 2.384, 2.387]}, "charge_+1": {"change_in_formation_energy_meV": [117, 0, -116], "the_same_at_the_conduction_band_meV": [102, 0, -100], "mean_distance_from_N_to_its_1_nearest_O_Å": [1.37, 1.37, 1.37], "mean_distance_from_La_to_its_6_nearest_O_Å": [2.385, 2.387, 2.39]}, "charge_0": {"change_in_formation_energy_meV": [98, 0, -93], "mean_distance_from_N_to_its_1_nearest_O_Å": [1.502, 1.504, 1.505], "mean_distance_from_La_to_its_6_nearest_O_Å": [2.382, 2.385, 2.388]}, "(+2/+1)_above_the_valence_band_eV": [1.817, 1.825, 1.836], "(+1/0)_between_different_centres_above_the_valence_band_eV": [1.898, 1.917, 1.94]}}, "run_times": ["HSE06 relaxation and search for lower states of the perfect supercell, in our DFT code (144 atoms): 43 s on one H200.", "HSE06 relaxation and search for lower states, in our DFT code, 3 runs (144 atoms): 42 to 45 s each on one H100.", "HSE06 relaxations and searches for lower states under strain of the perfect supercell, in our DFT code, 3 runs (144 atoms): 71 to 142 s each on one H200.", "HSE06 relaxations and searches for lower states under strain, in our DFT code, 3 runs (144 atoms): 278 to 397 s each on one H100.", "DD-r²SCAN relaxation and search for lower states of the perfect supercell, in our DFT code (144 atoms): 57 s on one H100.", "DD-r²SCAN relaxation and search for lower states, in our DFT code, 3 runs (144 atoms): 53 to 58 s each on one H100.", "r²SCAN relaxation and search for lower states of the perfect supercell, in our DFT code (144 atoms): 171 s on 16 vCPUs (AMD EPYC).", "r²SCAN relaxation and search for lower states, in our DFT code, 3 runs (144 atoms): 294 to 867 s each on 16 vCPUs (AMD EPYC 9755, Intel Xeon)."]}